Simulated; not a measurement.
{"film": "amorphous In–W oxide (In:W = 14:1)", "defect": "one H in an oxygen vacancy", "series": "Single H atoms in oxygen vacancies in amorphous In–W oxide (In:W = 14:1), from site to site", "method": "Plane-wave PAW DFT in our DFT code, at the one k-point (¼, ¼, ¼) and at the film's own fixed lattice. r²SCAN found the structures, with the middle of a smooth cutoff at 330 eV in the searches and then at 540 eV. HSE06, DD-PBE0 and HISS are single points at those structures, at 510 eV. DD-PBE0 has 1/ε∞ = 0.24 of exact exchange, by the film's calculated ε∞, and HISS is a double range-separated hybrid. An even number of electrons was relaxed without spin, and then tested for a lower magnetic state in r²SCAN, but in the hybrids' single points only at saddles with a narrow gap, and where W has about a fifth or more of r²SCAN's highest filled level. \"HSE06, relaxed\" is no single point, but has each structure converged again in HSE06. At each charge DFT relaxed starting structures about the site, and for a full shell that stayed there a learned potential proposed more. The lowest form at the site was taken, which needn't be the lowest in the cell. Where hops were searched, it then settled, step by step, into any lower minimum that it reaches with its electrons kept, either over less than 0.2 eV or, if that minimum is no hop away, by a way no higher than its lowest hop. Values are for the settled form unless they say otherwise. No search was made for single electrons on one or two W ions, which r²SCAN may not hold. Only forms with the H on metal were searched, and a hydroxyl beside trapped electrons may lie lower, as one did by 1.1 eV in r²SCAN in a cell of amorphous SnO₂. Further electrons count as the defect's if a metal within 4.2 Å of the H has a good share of them, so their trap may be a new bond beside it. Some starts at −1 moved metals, an O or the H by 1 to 3 Å to make room for one, and how fast such a form arises is unknown. The learned potential followed up only the first round of those starts, and only where that gave a new or lower form. A hop moves an O or H by over 1.5 Å to another site, or changes what an H is bonded to. It keeps any trapped electrons at every minimum and saddle on its way, and in r²SCAN has a barrier back of at least 0.15 eV. Its barrier is r²SCAN's highest saddle over the start, with no zero-point energy or correction for images. Where it has several, those within 0.1 eV of that one were tested too, and some lower ones, as where its prefactor is large. Its rate adds the waiting time over any of them that lengthens the wait by a quarter or more in some method. An untested one may still be the slowest. A rate is along that one way, and counts no time in any minimum but the start. A hop's end may fall further. A single hop may be undone, so these aren't the activation energies of diffusion. Climbing-image nudged elastic bands (NEBs) ran towards the likeliest neighbouring minima. A saddle was sought at each hump, and any that converged was relaxed down both sides, until saddles, or NEBs with no hump, joined the two ends, or a few rounds had run. The lowest hops found are given, with each sort of end in turn. Rates are from harmonic transition-state theory with quantum modes and no thermal expansion, times Skodje and Truhlar's tunnelling factor for a parabolic barrier. A prefactor is one saddle's rate divided by exp(−barrier/kT), so it includes the zero-point energy, which the barrier leaves out. Every method's rate has r²SCAN's prefactor, in which any other mode within 15 cm⁻¹ of zero counts as 15. The modes are the whole cell's, at the lower cutoff. Structures and charges are r²SCAN's. A metal counts as bonded to O and to H within 2.65 and 2.45 Å for In and 2.55 and 2.25 Å for W. A bond to O is broken or made if it passes that by 0.15 Å on both sides. Coordinates are in Å from the O, the vacant site, the H or the middle of two H.", "film's_making": "The film is modelled by 6 cubic and periodic cells of 156 atoms, with no surface and no hydrogen of their own. They're fully oxidised (In at +3, W at +6), so no cation dopes them, and they have no carriers. A learned potential cooled each from a melt, at 30 K/ps from 1,900 to 700 K, at no pressure. Its cations began mixed at random, and cells so small can't show whether they would separate. 1 more of this film's cells was dropped for beginning to crystallise. r²SCAN relaxed the cells to zero pressure, though a cube keeps a shear stress, mostly of 1 to 2 GPa, and aged them: it put a vacancy (neutral, and +2) or a proton at each O, or a hydride beside each metal atom, relaxed, undid that and relaxed again, and kept forms that were over 0.04 eV lower with no O–O or metal–metal bond. A wider search can still find lower ones. A sputtered or ALD film isn't made so, and its structure may differ.", "known_errors": "A random sample of defects was repeated, across some tens of amorphous oxides of In or Sn with various other cations. At the same structures, 55 r²SCAN barriers differed in VASP by 0.04 eV (root mean square; 5% of their mean). Against the RPA at the same structures, 227 barriers differed by 14% of their mean in r²SCAN, 8% in HSE06, 7% in DD-PBE0 and 18% in HISS (root mean squares). On average r²SCAN's were 7% lower, and HISS's 7% higher. The following tests are of the same methods in amorphous In–Ga–Zn oxides, and not in this film. At 34 sites r²SCAN's search was repeated with twice the effort and another seed. Of their 50 lowest barriers, 37 stayed within 0.05 eV. The rest moved by a median of 24%, and three several-fold, mostly as the defect began in another form. At the full cutoff and with opposite finite differences, 12 hops' r²SCAN prefactors moved by 0.08 of a decade (root mean square; 20%), but the harmonic approximation itself wasn't tested. Converged again in cells eight times as large, in r²SCAN at the lower cutoff, 61 barriers moved by 0.10 eV (root mean square; 12% of their mean), and most where the defect rearranges the film widely. Nine more had saddles whose filled level lay over r²SCAN's conduction edge or within 0.3 eV of it, and at least four of those ionised. Even with their electrons kept at the defect, the nine fell by 25% on average (17% in HSE06 at those structures), and two by over 75%.", "lab_check": "Nothing that this method gives for defects in this film has been checked against measurements. Against six measured amorphous oxides with Sn or Mg, HSE06's gaps were on average 31% too narrow, and HISS's and DD-PBE0's 12 and 15% off (root mean squares). What follows is of the same method in oxides of In, Ga and Zn alone. We found no measured barrier or rate that is known to be this defect's, so these values are unchecked. Models of films' anneals and transistors' drift that were built on like calculations have missed their tests against measurements.", "cell": {"atoms": "In56 W4 O96", "side_Å": 12.61, "film's_density_g/cm³": 7.04}, "site": "cell 5, site 91 (In4), an O that was chosen at random, apart from its cell's others", "charges": [{"charge": "+1", "start": {"vacant_O_site_in_the_perfect_film,_which_isn't_the_chosen_one": {"its_metals_(and_how_many_O_each_has)": "In at 2.09 Å (6 O), In at 2.14 Å (6 O), In at 2.36 Å (7 O), W at 2.37 Å (7 O), In at 2.52 Å (6 O)", "Bader_charge_e": -1.29, "electron's_potential_energy_over_the_mean_at_O_eV": 0.24}, "hydrogen_is": "H on metal", "hydrogen": [{"nearest_O_Å": 2.235, "its_metals": "In at 1.75 Å (5 O), In at 1.97 Å (5 O)", "Bader_charge_e": -0.4}]}, "search": "72 relaxations at neighbouring places, 22 NEBs and 29 saddles", "ionising": "It can give electrons to the conduction band, as it becomes a hydroxyl. In r²SCAN the lowest such way found has its top 0.25 eV over the start. That is only an upper bound, and has no rate, since the band lies well over its true edge at this k-point. That way is lower than any hop that was found at this charge, so in r²SCAN it would probably ionise first.", "hops": [{"hop": "the O about the H rearrange", "saddles_on_the_way": 1, "H_moves_Å": [0.29], "film's_change": {"furthest_move": "O by 1.51 Å", "move_over_0.5_Å": "7 O and 1 In", "bonds_broken": "8 In–O", "bonds_made": "7 In–O"}, "saddle": {"its_unstable_mode_moves_most": "O", "hydrogen": [{"nearest_O_Å": 2.401, "its_metals": "In at 1.80 Å (4 O), In at 1.92 Å (4 O)", "Bader_charge_e": -0.4}], "moving_O's_metals": "W at 1.89 Å (6 O), In at 2.07 Å (6 O)", "atoms_within_3.5_Å_of_the_moving_O_xyz": "O 0.00 0.00 0.00; W 0.57 -1.25 1.30; In 1.64 1.13 -0.56; O 2.21 -0.34 1.18; O -1.58 -1.15 1.63; O -0.04 -2.59 0.13; In 0.28 -1.02 -2.66; O 0.15 2.66 -1.26; In -1.73 1.81 -1.70; O 1.37 0.72 -2.63; O -1.72 2.32 1.00; O -2.99 0.41 -0.80; In -2.93 0.44 1.27; O -1.45 0.12 -3.02; O 0.45 -1.44 3.09; O 2.02 2.71 0.82", "imaginary_wavenumber_cm⁻¹": 86}, "end": {"hydrogen_is": "H on metal", "hydrogen": [{"nearest_O_Å": 2.376, "its_metals": "In at 1.85 Å (4 O), In at 1.86 Å (4 O)", "Bader_charge_e": -0.41}]}, "end_over_the_start_eV": {"r²SCAN": -0.04, "HSE06": -0.05, "DD-PBE0": -0.04, "HISS": -0.13}, "barrier_eV": {"r²SCAN": 0.25, "HSE06": 0.33, "DD-PBE0": 0.33, "HISS": 0.4}, "barrier's_range_across_methods": {"eV": 0.15, "percent_of_their_mean": 45}, "repeats": [{"method": "Exact exchange with RPA correlation in our DFT code, on r²SCAN's orbitals, with a screening cutoff of 200 eV and at the same k-point and structures. The program warns of so coarse a mesh, but in one InGaZnO₄ cell a 2×2×2 one moved a level and two barriers by under 0.01 eV (about 1% of a barrier).", "barrier_eV": 0.35}], "zero-point_change_eV": -0.02, "rates": {"100 °C": {"prefactor_THz": 2.3, "log10_of_the_rate_per_second": {"r²SCAN": 9.0, "HSE06": 7.9, "DD-PBE0": 7.9, "HISS": 6.9}, "range_in_decades": 2.0, "H's_rate_over_D's": 1.1}, "250 °C": {"prefactor_THz": 2.0, "log10_of_the_rate_per_second": {"r²SCAN": 9.9, "HSE06": 9.1, "DD-PBE0": 9.1, "HISS": 8.4}, "range_in_decades": 1.4, "H's_rate_over_D's": 1.1}, "400 °C": {"prefactor_THz": 1.8, "log10_of_the_rate_per_second": {"r²SCAN": 10.4, "HSE06": 9.8, "DD-PBE0": 9.8, "HISS": 9.2}, "range_in_decades": 1.1, "H's_rate_over_D's": 1.0}}}], "notes": ["It also shifts to and from a neighbouring place, over less than 0.2 eV and with too low a barrier back to count as a hop.", "At the start, relaxing in HSE06 led to another structure, with a move of 0.8 Å, so that has no value."]}], "note_on_the_runs": "A run of rough relaxations has up to four, with the time of all and the steps of the longest.", "run_times": ["rough r²SCAN relaxations of a search, in our DFT code, 18 runs (156 atoms): 453 to 3,925 s each on 4 vCPUs (AMD EPYC, Intel Xeon).", "rough r²SCAN bands, with their saddles and descents, in our DFT code, 22 runs (156 atoms): 237 to 4,163 s each on 4 vCPUs (AMD EPYC, Intel Xeon).", "r²SCAN saddle search and single point, in our DFT code, 2 runs (156 atoms): 341 to 567 s each on 8 vCPUs (AMD EPYC, Intel Xeon).", "single points in HSE06, DD-PBE0, HISS, with the search for lower states, in our DFT code, 2 runs (156 atoms): 49 to 68 s each on one H100.", "HSE06 saddle search and single point, in our DFT code (156 atoms): 34 s on one H100.", "r²SCAN relaxation and single point, in our DFT code (156 atoms): 242 s on 8 vCPUs (AMD EPYC).", "HSE06 relaxation and single point, in our DFT code (156 atoms): 25 s on one H100.", "the whole cell's rough r²SCAN force constants, by finite differences, in our DFT code, 2 runs (156 atoms): 160 to 164 s each on one H100.", "single point with r²SCAN, then the RPA, in our DFT code, 2 runs (156 atoms): 90 to 91 s each on one H100."]}